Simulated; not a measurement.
{"reaction": "Rh(C2H4)2Cp + HBr → Rh(C2H4)2Br + CpH", "what": "Protolysis in the gas: the Br of HBr takes the place of Cp on Rh, and that leaves with its H.", "abbreviations": {"CpH": "cyclopentadiene, C5H6", "Cp": "cyclopentadienyl, C5H5"}, "about": "One reaction of two uncharged molecules in the gas. The first is a precursor for atomic layer or chemical vapour deposition, a fragment of one or the product of its earlier exchanges, and the other a co-reactant, etchant, by-product or radical that it may meet. Such reactions run where doses overlap, and are only analogues of those on a surface. The reaction was listed by rule, so the same pair may react faster in another way, and its molecules may never have been made. Each is taken as a monomer, though some, such as BH3 and many of Al's, dimerise. Formulas show which atoms are joined, and no multiple bonds.", "method": {"program": "PySCF 2.15.1, in Gaussian basis sets with density fitting. Elements beyond Kr have scalar-relativistic core potentials, and lighter ones no relativity.", "search": "The learned potential OrbMol-v2 searched each molecule's shapes, conformers and spins. It sought the path from random guesses with the bonds half made, and by drawing the free molecules together, and followed each saddle down on both sides. Isomers of one complex are taken to interconvert freely.", "structures": "The lowest few forms of each molecule and the lowest path's saddles were relaxed in ωB97X-D3(BJ), in def2-TZVP with def2-SVP on C and H. So were that path's intermediates, and the reactants' complex and the deepest one where the potential binds them by over 34 kJ/mol, in one whole spin. That functional also gave the harmonic vibrations (by finite differences), the dipoles, the Mayer bond orders and the Hirshfeld charges, whose free atoms are spherical, spin-restricted Hartree–Fock ones.", "energies": "Single points on those structures in def2-TZVPD, with no counterpoise correction. ωB97M-V is the main method, and each molecule has the spin that is lowest in it. Open shells are unrestricted, and so is a singlet saddle, pair's complex or molecule with a partly filled d shell, where ωB97X-D3(BJ) finds that lower. Those states were tested for stability only in that functional, from which the others start. The d⁰ molecules of Cr, Ru and Os were tested too, unless a doubt says otherwise, but are taken as open shells only where all four functionals prefer that by 8 kJ/mol or more, since exact exchange favours it. Other singlet molecules are restricted and untested. r²SCAN has no exact exchange, and usually puts barriers too low. Spin–orbit coupling is left out, but for the levels of free O, OH and halogen atoms, which are from separate first-order PBE0 runs in our DFT code.", "thermal_terms": "Ideal gases at 1 bar, of rigid rotors with unscaled harmonic vibrations, each in one conformer. The entropy of modes under about 100 cm⁻¹ is damped by Grimme's formula. All the methods share these terms.", "rates": "Transition-state theory from the free reactants over each saddle, with Eckart's tunnelling. That is in series with their meeting, as hard spheres 5 Å across, and with the products' parting, by detailed balance with such a meeting (or for a single product, with its falling apart at kT/h). They're forward rates, in the limit of high pressure, with any complex in a steady state. An error of 10 kJ/mol changes one eightfold at 300 °C. The shared entropies' error can be tenfold too, and isn't in the spread."}, "known_errors": ["Against measurements on small molecules, ωB97M-V missed three of our five marks. Its reaction enthalpies are off by 7 kJ/mol on average (8%) in 27 cases with no transition metal, which passed, and by 20 (24%) in 14 with one, which missed. Its 16 rates of abstraction are off threefold on average, which passed. Its 12 other rates are off twentyfold, and their changes between like cases by 106%, which missed. The worst are its only two of transition metals: Ti(NMe2)4 with NH3 is ten million times too slow, for no known reason, and Fe(CO)4 with H2, which changes spin, 20,000 times too fast. Its 20 activation energies are off by 7 kJ/mol (42%), which missed. In that order CCSD(T), which lacks that Ti case, is off by 6%, 16%, elevenfold, eightfold and 21%. Four more cases have no calculated rate. Nearly all the rates are of silanes and germanes, and none is of Mo, W, Ru, Rh or Ir, nor of an exchange between centres, a silylation, an addition to an oxo or a transfer of O.", "In 47 random cases with a rate, most of them small, a separate search from other random starts gave one over ten times higher in 1 (2%), by 300,000 times, and over ten times lower in 2.", "DFT refines only the potential's lowest saddle for a stage, unless that fails. "], "molecules": {"Rh(C2H4)2Cp": {"spin": "singlet", "reacting_bonds": ["Rh–C 2.20 Å, order 0.46; summed over that group's 5 donor atoms, 1.83"], "charges_e": ["Rh +0.37"], "dipole_D": 0.59, "symmetry_number": 1}, "HBr": {"spin": "singlet", "reacting_bonds": ["H–Br 1.42 Å, order 0.99"], "dipole_D": 0.95, "symmetry_number": 1}, "Rh(C2H4)2Br": {"spin": "singlet", "reacting_bonds": ["Rh–Br 2.40 Å, order 0.84"], "charges_e": ["Rh +0.36"], "dipole_D": 4.95, "symmetry_number": 1}, "CpH": {"spin": "singlet", "reacting_bonds": ["H–C 1.11 Å, order 0.92"], "dipole_D": 0.49, "symmetry_number": 2}}, "reaction_enthalpy_at_298_K_kJ_mol": {"ωB97M-V": 75.3, "PW6B95-D3(BJ)": 70.5, "PBE0-D3(BJ)": 70.0, "r²SCAN-D4": 72.0, "range": "5.3 kJ/mol, 7% of their mean size", "signs": "agree"}, "of_which_zero_point_kJ_mol": 7.3, "reaction_entropy_at_298_K_J_mol_K": 32.9, "ωB97M-V_reaction_free_energy_at_1_bar_kJ_mol": {"100 °C": 63.0, "200 °C": 59.7, "300 °C": 56.7, "400 °C": 53.8}, "paths": [{"whole_spin": "singlet", "tries": 208, "path": "The lowest found. A lower one may exist.", "stages": [{"saddle_between": "the reactants' complex and the products' complex, by descents on the potential, whose saddle is like this one", "imaginary_mode_cm-1": "310i", "enthalpy_over_the_free_reactants_at_298_K_kJ_mol": {"ωB97M-V": 81.1, "PW6B95-D3(BJ)": 72.8, "PBE0-D3(BJ)": 67.9, "r²SCAN-D4": 58.8, "range": "22.3 kJ/mol, 32% of their mean size", "signs": "agree"}, "of_which_zero_point_kJ_mol": 3.2, "entropy_at_298_K_J_mol_K": -151.5, "parting": ["Rh–C 2.21 Å, order 0.48; summed over that group's 5 donor atoms, 1.85", "H–Br 2.03 Å, order 0.34"], "forming": ["Rh–Br 3.61 Å, order 0.14", "H–C 1.23 Å, order 0.61"], "charge_on_the_first_reactants_atoms_e": 0.52, "structure_Å": "Rh 0.00 0.00 0.00; C -1.06 0.49 -1.80; H -2.09 0.78 -1.57; H -0.96 -0.35 -2.50; C -0.02 1.39 -1.62; H 0.93 1.27 -2.14; H -0.18 2.40 -1.23; C -1.08 1.43 1.16; H -1.34 2.30 0.55; H -0.43 1.65 2.02; C -1.84 0.26 1.09; H -2.71 0.19 0.44; H -1.82 -0.46 1.92; C 0.82 -2.04 -0.59; H 0.43 -2.60 -1.44; C 0.33 -2.11 0.76; H -0.49 -2.73 1.10; C 1.06 -1.19 1.53; H 0.92 -1.01 2.60; C 2.13 -0.56 0.72; H 3.17 -0.56 1.10; C 1.84 -1.08 -0.63; H 2.41 -0.80 -1.53; Br 2.26 2.67 0.88; H 2.02 0.66 0.74"}], "lowest_complexes_found": [{"what": "the reactants' complex", "enthalpy_over_the_free_reactants_at_298_K_kJ_mol": {"ωB97M-V": -29.3, "PW6B95-D3(BJ)": -28.8, "PBE0-D3(BJ)": -32.9, "r²SCAN-D4": -32.9, "range": "4.1 kJ/mol, 13% of their mean size", "signs": "agree"}, "entropy_at_298_K_J_mol_K": -147.5, "parting": ["Rh–C 2.21 Å, order 0.45; summed over that group's 5 donor atoms, 1.91", "H–Br 1.45 Å, order 0.88"], "forming": ["Rh–Br 3.90 Å, order 0.05", "H–C 2.79 Å, order 0.00"], "charge_on_the_first_reactants_atoms_e": 0.06}]}], "rates": {"°C": [100, 200, 300, 400], "log10_rate_constant_cm3_per_molecule_and_s": {"ωB97M-V": [-25.7, -23.2, -21.5, -20.4], "PW6B95-D3(BJ)": [-24.5, -22.3, -20.8, -19.7], "PBE0-D3(BJ)": [-23.9, -21.8, -20.3, -19.3], "r²SCAN-D4": [-22.6, -20.7, -19.5, -18.6], "range": [3.1, 2.5, 2.0, 1.8]}, "ωB97M-V_log10_chance_per_collision": [-16.2, -13.7, -12.1, -10.9], "ωB97M-V_limited_at_300_°C_by": "a saddle", "ωB97M-V_tunnelling_factor_at_the_highest_saddle": [1.1, 1.0, 1.0, 1.0]}, "run_times": ["search over shapes, conformers and spins, with the learned potential OrbMol-v2, 4 runs (2 to 23 atoms): 14 to 139 s each on 4 vCPUs (AMD EPYC, Intel Xeon).", "ωB97X-D3(BJ) relaxations and vibrations, and single points in four functionals, in PySCF, 2 runs (14 to 23 atoms): 1,038 to 2,689 s each on 8 vCPUs (AMD EPYC, Intel Xeon).", "ωB97X-D3(BJ) relaxations and vibrations, and single points in four functionals, in PySCF, 2 runs (2 to 11 atoms): 10 to 154 s each on 4 vCPUs (AMD EPYC).", "search for a reaction's path, with the learned potential OrbMol-v2, 2 runs (25 atoms): 1,630 to 1,810 s each on 16 vCPUs (AMD EPYC).", "ωB97X-D3(BJ) saddle search and vibrations, and single points in four functionals, in PySCF (25 atoms): 2,137 s on 8 vCPUs (AMD EPYC).", "ωB97X-D3(BJ) relaxation of a complex, its vibrations, and single points in four functionals, in PySCF (25 atoms): 3,263 s on 8 vCPUs (Intel Xeon)."]}